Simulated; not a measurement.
{"title": "A molecule breaks one of a surface atom's bonds (the etchant: F₂; the proton's relay: none; the surface: diamond(100)-(2×1), with one F on each dimer atom; the site: 1; the bond: to *C (a back bond); the atom's end groups: F₃; the atom's bonds to the solid: 1; the earlier steps: 2 × F₂)", "sort": "a molecule breaks one of a surface atom's bonds", "series": [{"series": "A molecule breaks one of a surface atom's bonds (the proton's relay: none; the surface: diamond(100)-(2×1), with one F on each dimer atom; the site: 1; the bond: to *C (a back bond); the atom's end groups: F₃; the atom's bonds to the solid: 1; the earlier steps: 2 × F₂)", "what_changes": "the etchant", "here": "F₂"}, {"series": "A molecule breaks one of a surface atom's bonds (the etchant: F₂; the proton's relay: none; the atom's end groups: F₃; the atom's bonds to the solid: 1; the earlier steps: 2 × F₂; the kind of bond: one to the solid)", "what_changes": "the surface and its site", "here": "diamond(100)-(2×1), with one F on each dimer atom; site 1; (*C)CF₃; bond to *C (a back bond)"}, {"series": "A molecule breaks one of a surface atom's bonds (the etchant: F₂; the proton's relay: none; the surface: diamond(100)-(2×1), with one F on each dimer atom; the site: 1; the atom's end groups at first: F; the kind of bond: one to the solid; the earlier steps' gas: F₂)", "what_changes": "the number of earlier steps on that atom, and where an atom has unlike bonds the one that breaks", "here": "2, (*C)CF₃, bond to *C (a back bond)"}], "method": "The structures were to be converged with r²SCAN+rVV10 on a slab, in the DFT code, after any search for them with a learned potential.", "no_result": "The step wasn't searched, since the product of the earlier step (*C)₂CF₂ + F₂(g) → (*C)CF₃ + *CF rearranged as it relaxed. ", "run_times": ["r²SCAN+rVV10 relaxation, with the learned potential PET-MAD choosing the steps, 6 runs (160 to 164 atoms): 43 to 271 s each on 16 vCPUs (AMD EPYC, AMD EPYC 9R45, Intel Xeon).", "r²SCAN+rVV10 single point, with a search for lower electronic states, 6 runs (160 to 164 atoms): 139 to 553 s each on 16 vCPUs (AMD EPYC 9755, Intel Xeon, Intel Xeon 6975P-C).", "search for the lowest product with the learned potential PET-MAD and D3(BJ), 3 runs (162 to 164 atoms): 497 to 709 s each on 16 vCPUs (AMD EPYC).", "r²SCAN+rVV10 relaxation of a molecule in the DFT code, with the learned potential PET-MAD choosing the steps (2 atoms): 16 s on 8 vCPUs (AMD EPYC).", "r²SCAN+rVV10 single point of a molecule in the DFT code, with a search for lower electronic states (2 atoms): 18 s on 8 vCPUs (AMD EPYC)."]}